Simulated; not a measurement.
{"formula": "Gd11Y5O24", "space_group": "C2", "property": "pair of antisites", "of": {"defect": "Gd and Y on each other's sites", "charge": 0}, "method": {"name": "r²SCAN supercell, relaxed in a fixed cell", "program": "dft", "known_error": "It wasn't checked against measurement; in our tests larger cells changed it by up to 0.52 eV, and may change it by more where the two atoms aren't neighbours or leave their sites."}, "notes": ["Two nearby atoms of unlike elements, from among Gd and Y, were exchanged in a ferrimagnetic supercell of 80 atoms that repeats every 10.7 Å, and all atoms were relaxed in the fixed cell.", "Only the neutral defect was calculated, though in a crystal with a gap a charged one may cost less.", "An element's sites are numbered in the order in which the structure lists them.", "The remaining notes are on the crystal's structure and ground state.", "The gap in r²SCAN is typically 20 to 30% too narrow, by our tests.", "r²SCAN can choose the wrong magnetic order, or give one to a crystal that really has none."], "structure": {"cell": {"a": 15.182, "b": 10.738, "c": 10.741, "beta": 134.95}, "sites": [["Gd", "2a", 0, -0.0003, 0], ["Gd", "2a", 0, 0.5, 0], ["Gd", "2b", 0, 0.4355, 0.5], ["Gd", "4c", 0.2173, 0.9673, 0.4679], ["Gd", "4c", 0.2181, 0.4677, 0.9682], ["Gd", "4c", 0.2495, 0.217, 0.7171], ["Gd", "4c", 0.2498, 0.7182, 0.7816], ["Y", "2b", 0, 0.9346, 0.5], ["Y", "4c", 0.0005, 0.217, 0.7499], ["Y", "4c", -0.0002, 0.7181, 0.2502], ["O", "4c", 0.0962, 0.0871, 0.4871], ["O", "4c", 0.0976, 0.3463, 0.9868], ["O", "4c", 0.0978, 0.5892, 0.7084], ["O", "4c", 0.0978, 0.8463, 0.2086], ["O", "4c", 0.1279, 0.8588, 0.7786], ["O", "4c", 0.1288, 0.0783, 0.9769], ["O", "4c", 0.1287, 0.3563, 0.4761], ["O", "4c", 0.1288, 0.5782, 0.2814], ["O", "4c", 0.1375, 0.816, 0.5175], ["O", "4c", 0.1394, 0.6204, 0.0179], ["O", "4c", 0.1396, 0.1202, 0.2616], ["O", "4c", 0.1396, 0.3155, 0.7608]], "relaxed_in": "r²SCAN", "starting_structure": "a guess, made by putting other elements into another crystal's structure, and relaxing or resizing it with learned potentials"}, "values": {"energy_to_exchange_two_nearby_atoms_eV": 0.0}, "ground_state": {"method": "r²SCAN", "program": "dft", "energy_above_hull_meV_per_atom": 0, "magnetic_order": "ferrimagnetic"}, "notes_on_the_results": {"notes": ["The cheapest pair is Gd5–Y1 (4.07 Å), whose exchange takes 0.00 eV.", "The mean distance to the atoms that were nearest to each site goes from 2.32 to 2.29 Å with Y on Gd5's site (6 O) and from 2.29 to 2.32 Å with Gd on Y1's site (6 O).", "The exchanged atoms' moments: Gd −6.8 μB, against −6.9 on its own site. Each is counted in a sphere whose size follows the atom's shortest bond, so part of a change can come from that. The crystal's gap in r²SCAN is 4.11 eV, and the swap leaves no level deep in it, and no free electrons or holes.", "A learned potential (PET-OMat) gave DFT its first guesses, and found no other low minimum by pushing the atoms around this pair, leaving aside any in which it goes back. Also relaxed: Gd6–Y1 (4.06 Å), at the same energy; Gd3–Y1 (5.36 Å), at the same energy; another Gd3–Y1 (5.36 Å), at the same energy; Gd2–Y1 (5.42 Å), at the same energy; Gd1–Y1 (5.42 Å), at the same energy; Gd4–Y1 (3.57 Å), 0.01 eV higher; Gd7–Y1 (3.57 Å), 0.01 eV higher; Gd6–Y3 (4.06 Å), 0.02 eV higher; Gd5–Y3 (4.04 Å), 0.02 eV higher; Gd6–Y3 (3.57 Å), 0.02 eV higher; Gd5–Y3 (3.56 Å), 0.02 eV higher; Gd6–Y2 (4.04 Å), 0.02 eV higher; and 17 more."]}, "run_times": {"this_property": ["The learned potential PET-OMat, relaxations of a supercell with an antisite pair (80 atoms, 30 defect positions): 68 s on 16 vCPUs (AMD EPYC).", "r²SCAN relaxation in a fixed cell, 32 runs (80 atoms, 4 k-points, spin-polarised): from 34 s (2 steps) to 2.2 min (4 steps) on 16 vCPUs, summing to 32 min.", "r²SCAN single point, 59 runs (spin-polarised): from 21 s (80 atoms, 4 k-points) to 4.8 min (80 atoms, 16 k-points) on 16 vCPUs, summing to 1.7 h.", "r²SCAN single point (40 atoms, 2×2×2 k-mesh, spin-polarised): 56 s on 4 vCPUs (Intel Xeon).", "Together these used 36 vCPU-hours.", "Its runs, timed or not, include those on the perfect crystal."]}}